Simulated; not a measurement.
{"formula": "AgTi4(PO4)6", "space_group": "P-1", "property": "effective masses", "method": {"name": "r²SCAN without spin–orbit coupling or phonons, as the bare bands' conductivity masses, averaged over each edge's carriers at 300 K", "program": "The DFT code and BoltzTraP2 26.3.1", "known_error": "We have no test on magnets or on bands as narrow as its electrons' and holes', whose masses depend strongly on the functional, and whose real carriers often hop as small polarons."}, "notes": ["A carrier's mass is the harmonic mean over directions.", "The distance to the next band is the least at one k-point, among the states within 0.1 eV of the edge.", "A density-of-states mass is that of one band with both spins which would hold as many carriers.", "The moments are held in their order, which a real crystal may have lost at 300 K. Another order, even of nearly the same energy, can halve or double a heavy mass.", "Coordinates of k are in the reciprocal axes of the conventional cell.", "The remaining notes are on the crystal's structure and ground state.", "r²SCAN can choose the wrong magnetic order, or give one to a crystal that really has none."], "caution": "Some of these results are doubtful; see the notes after them.", "structure": {"cell": {"a": 8.446, "b": 8.483, "c": 8.655, "alpha": 89.54, "beta": 61.2, "gamma": 60.25}, "sites": [["Ag", "1a", 0, 0, 0], ["Ti", "2i", 0.2789, 0.3641, 0.0812], ["Ti", "2i", 0.2954, 0.8526, 0.5582], ["P", "2i", 0.2189, 0.5341, 0.7525], ["P", "2i", 0.2191, 0.7535, 0.2336], ["P", "2i", 0.4932, 0.969, 0.7554], ["O", "2i", 0.0108, 0.914, 0.2444], ["O", "2i", 0.0247, 0.5317, 0.7894], ["O", "2i", 0.1827, 0.7237, 0.721], ["O", "2i", 0.2074, 0.8168, 0.4069], ["O", "2i", 0.2242, 0.5715, 0.2345], ["O", "2i", 0.2499, 0.5148, 0.9122], ["O", "2i", 0.3359, 0.1962, 0.2228], ["O", "2i", 0.3428, 0.9156, 0.7528], ["O", "2i", 0.3469, 0.1541, 0.9102], ["O", "2i", 0.3792, 0.0079, 0.4326], ["O", "2i", 0.4108, 0.7325, 0.0594], ["O", "2i", 0.4244, 0.3687, 0.576]], "relaxed_in": "r²SCAN", "starting_structure": "a guess, made by putting other elements into another crystal's structure, and relaxing or resizing it with learned potentials"}, "values": {"electron_mass_mₑ": 3.2, "electron_masses_by_direction_mₑ": {"at 13° from c": 1.4, "at 15° from a": 4.8, "normal to the ac plane": 38}, "electron_density_of_states_mass_mₑ": 2.5, "effective_density_of_conduction_states_at_300_K_per_cm3": 9.6e+19, "conduction_bottom_at": "zone-boundary point k = (0, 0, 0.5)", "distance_to_the_next_conduction_band_of_its_spin_eV": 2.8, "distance_to_the_conduction_bottom_of_the_other_spin_eV": 2.87, "hole_mass_mₑ": 3.8, "hole_masses_by_direction_mₑ": {"at 4° from [1−1−1]": 2.0, "at 6° from [11−1]": 3.8, "at 20° from [101]": 35}, "hole_density_of_states_mass_mₑ": 3.6, "effective_density_of_valence_states_at_300_K_per_cm3": 1.7e+20, "valence_top_at": "Γ", "distance_to_the_next_valence_band_of_its_spin_eV": 0.05, "distance_to_the_valence_top_of_the_other_spin_eV": 0.07}, "ground_state": {"method": "r²SCAN", "program": "dft", "energy_above_hull_meV_per_atom": 12, "magnetic_order": "ferromagnetic", "kind_of_order_is_decided_in_this_method": false}, "notes_on_the_results": {"notes": ["The gap of these bands, 0.24 eV, is well under HSE06's, 1.21, so their edges may be other states than the real ones, or have other shapes.", "The remaining notes are on the crystal's structure and ground state.", "The crystal's relaxation began in space group R-3 with 35 atoms in the primitive cell, and didn't keep that symmetry.", "Without a U, the gap in r²SCAN of a compound with moments on an open d shell can be several times too narrow."]}, "run_times": {"this_property": ["r²SCAN single point with band energies, 5 runs (35 atoms, 108 k-points, spin-polarised): from 69 s (bands at 63 k-points) to 2.2 min (bands at 320 k-points) on 16 vCPUs (AMD EPYC), summing to 9.5 min.", "BoltzTraP2, band interpolation and Boltzmann transport (35 atoms, 15 bands, 590 irreducible k-points): 9 s on 4 vCPUs (AMD EPYC).", "Together these used 2.5 vCPU-hours."]}}